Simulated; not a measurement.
{"formula": "GdY3Ag4", "space_group": "P4/mmm", "property": "plasma frequency and Fermi velocity", "method": {"name": "r²SCAN", "program": "The DFT code and BoltzTraP2 26.3.1", "known_error": "In our tests on 28 metals, its plasma frequencies missed the measured ones by 13% in the median and were mostly too high, most of all in the magnets Fe and FeSn, at 1.7 and 2.6 times the measured."}, "notes": ["BoltzTraP2 interpolated the bands from 975 irreducible k-points. The sums over the Fermi surface are at 300 K, without spin–orbit coupling. The plasma frequency is Drude's, unscreened. All electrons are taken to have one mean free path λ, which isn't calculated. Correlations that make electrons heavier are left out.", "These are the figures of the magnetic order that is given, and can change much with that order.", "The remaining notes are on the crystal's structure and ground state.", "r²SCAN can choose the wrong magnetic order in a metal."], "structure": {"cell": {"a": 3.638, "c": 14.496}, "sites": [["Gd", "1a", 0, 0, 0], ["Y", "1b", 0, 0, 0.5], ["Y", "2g", 0, 0, 0.2508], ["Ag", "2h", 0.5, 0.5, 0.1275], ["Ag", "2h", 0.5, 0.5, 0.3754]], "relaxed_in": "r²SCAN", "starting_structure": "a guess, made by putting other elements into another crystal's structure, and relaxing or resizing it with learned potentials"}, "values": {"plasma_frequency_eV": 4.14, "rms_fermi_velocity_1e5_m_per_s": 5.49, "resistivity_times_mean_free_path_1e-16_ohm_m2": 16.5, "lowest_plasma_frequency_eV": 4.1, "highest_plasma_frequency_eV": 4.21, "resistivity_times_mean_free_path_along_best_axis_1e-16_ohm_m2": 16.1, "resistivity_times_mean_free_path_along_worst_axis_1e-16_ohm_m2": 17.3}, "ground_state": {"method": "r²SCAN", "program": "dft", "energy_above_hull_meV_per_atom": 1, "magnetic_order": "antiferromagnetic"}, "notes_on_the_results": {"notes": ["The plasma frequency is 4.10 eV in the ab plane and 4.21 along c, with a root mean square of 4.14. On their own k-mesh, these sums have 0.52 states per eV and atom at the Fermi level.", "The resistivity times λ is 16.1 × 10⁻¹⁶ Ω m² in the ab plane and 17.3 along c, with a harmonic mean of 16.5."]}, "run_times": {"this_property": ["r²SCAN single point with band energies, 17 runs (16 atoms, 512 k-points, spin-polarised): from 27 s (bands at 30 k-points) to 6.1 min (bands at 228 k-points) on 16 vCPUs, summing to 26 min.", "BoltzTraP2, band interpolation and Boltzmann transport, 5 runs (16 atoms, 24 bands): from 7 s (30 irreducible k-points) to 12 s (456 irreducible k-points) on 4 vCPUs (AMD EPYC), summing to 44 s.", "Together these used 6.9 vCPU-hours."]}}